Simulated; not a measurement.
{"material": "P4₂/mnm TiO₂(100) on P2₁3 RuSi(100)", "family": "junctions of semiconductors and insulators", "design": {"substrate": "RuSi", "film": "TiO2", "fit": 1}, "method": "One abrupt interface between two stoichiometric slabs in vacuum, at 0 K, with the film strained to the substrate. Indices are on the axes of each space group's standard setting. Each crystal was relaxed beforehand in r²SCAN+rVV10 in VASP. The learned potential PET-MAD ranked its faces and endings, and with D3 chose the arrangement, and but for magnetic metals and some other magnets set the film's thinning and inner displacements and each slab's far face, which DFT holds as they are. r²SCAN+rVV10 in our DFT code (PAW, 480 eV, dipole correction) relaxed up to 6 Å on each side of the interface, and the same atoms of each slab alone, for up to three pairs of endings. The values are those of the pair with the highest work of separation less the cost of its two cuts, which is the potential's less what the bare slabs gain in DFT. Band edges are those of the unstrained bulk crystals in HSE06, plus any spin–orbit shift from r²SCAN in VASP, lined up by the atoms' potentials in each slab's middle, and followed to the interface along any field there.", "check_against_measurements": {"summary": "The valence offsets were compared with published measurements on 103 pairs, whatever face was measured, and the conduction offsets on 40, many of them derived from measured gaps. They were 0.91 and 0.93 eV off (root mean square). Half of the valence offsets were within 0.38 eV, but 19 missed by over 1 eV, and the worst by 3.9 eV. Sorted afterwards, those with a face that is said to be made neutral by a partly filled plane, or with a warning of a field, did no better than predicting no change, and those with a gap of over 6 eV were about 1.2 eV off. The work and the dipole are unchecked. About a fifth of the library was added after this comparison: most of its magnets, ordered alloys and semimetals, every crystal of over 24 atoms, and those with Pr, Nd or a noble gas.", "properties": {"valence offset": {"bar": "missed, with a mean error in a change of 0.92 eV, against a bar of 0.35 and 1.76 for predicting no change", "least_change_taken_as_resolved": "0.95 eV"}, "conduction offset": {"bar": "missed, with a mean error in a change of 0.70 eV, against a bar of 0.35 and 1.42 for predicting no change", "least_change_taken_as_resolved": "0.95 eV"}}}, "warnings": ["Nothing tests how far the two crystals would react in time, or whether this interface could be grown. Other faces, endings or oxygen contents can give very different values."], "caution": "Some of these results are doubtful; see the notes after them.", "substrate": {"formula": "RuSi", "space_group": "P2_13", "lattice_lengths_A": [4.701, 4.701, 4.701], "face": "(100)", "cells_in_the_ending": 1, "outer_planes_before_relaxing": "RuSi, RuSi at 1.1 Å, RuSi at 2.4 Å", "on_the_relaxed_bare_face": "each element's outermost atom lies at a depth of 0.0 Å for Ru and 0.0 Å for Si", "hse06_gap_eV": 0.7, "r2scan_rvv10_gap_without_spin_orbit_coupling_eV": 0.3, "spin_orbit_coupling_included": true, "bare_ionisation_energy_eV": 4.97, "bare_electron_affinity_eV": 4.27}, "film": {"formula": "TiO2", "space_group": "P4_2/mnm", "lattice_lengths_A": [4.587, 4.587, 2.957], "face": "(100)", "cells_in_the_ending": 1, "outer_planes_before_relaxing": "O, Ti at 0.9 Å, O at 1.8 Å, O at 2.3 Å", "on_the_relaxed_bare_face": "each element's outermost atom lies at a depth of 0.0 Å for O and 1.0 Å for Ti", "note": "The lattice lengths are the unstrained crystal's, and the bare levels the strained film's.", "hse06_gap_eV": 3.37, "r2scan_rvv10_gap_without_spin_orbit_coupling_eV": 2.21, "spin_orbit_coupling_included": false, "bare_ionisation_energy_eV": 8.56, "bare_electron_affinity_eV": 5.19}, "fit": "5 cells of TiO₂(100) on 3 of RuSi(100), with [010] along [010], in 66.3 Å² and 240 atoms; the film is strained by +2.5% and −4.6% in the plane and +0.8% along its normal", "values": {"valence_offset_eV": -2.64, "conduction_offset_eV": 0.04, "work_of_separation_J_per_m2": 0.8, "shortest_distance_across_A": 1.73, "interface_dipole_eV": 0.95, "alignment": "between types I and II, as the two conduction edges are nearly level"}, "standard_errors": {}, "definitions": {"valence_offset_eV": "The film's valence edge less the substrate's.", "conduction_offset_eV": "The film's conduction edge less the substrate's.", "work_of_separation_J_per_m2": "The energy to part the interface into two relaxed slabs, with the film still strained.", "shortest_distance_across_A": "The shortest distance between an atom of the substrate and one of the film.", "interface_dipole_eV": "How far joining raises the film's levels against the substrate's, from where a common vacuum level puts them."}, "search": ["the learned potential PET-MAD, with D3's dispersion, relaxed 32 placings, and has a work of separation of 1.16 J/m² for this one", "RuSi ends, before relaxing and in one cell of its face, in RuSi, RuSi at 1.1 Å, RuSi at 2.4 Å", "TiO₂ ends, before relaxing and in one cell of its face, in O, Ti at 0.9 Å, O at 1.8 Å, O at 2.3 Å"], "other_endings": [], "bonding": "shortest distance across 1.73 Å (O–Si, the film's atom first); contacts within 1.17 times their covalent radii and 0.7 Å of both atoms' shortest: O–Si 4.5 per nm² at 1.73–1.76 Å, O–Ru 6.0 per nm² at 2.11–2.33 Å, Ti–Ru 3.0 per nm² at 2.54–2.77 Å", "structure": {"cell_A": [[4.701, 0.0, 0.0], [0.0, 14.104, 0.0], [0.0, 0.0, 56.0]], "symbols": "Ru Si Si Ru Ru Si Si Ru Ru Si Si Ru Ru Si Si Ru Ru Si Si Ru Ru Si Si Ru Ru Si Si Ru Ru Si Si Ru Ru Si Si Ru Ru Si Si Ru Ru Si Si Ru Ru Si Si Ru Ru Si Si Ru Ru Si Si Ru Ru Si Si Ru Ru Si Si Ru Ru Si Si Ru Ru Si Si Ru Ru Si Si Ru Ru Si Si Ru Ru Si Si Ru Ru Si Si Ru Ru Si Si Ru Ru Si Si Ru Ru Si Si Ru Ru Si Si Ru Ru Si Si Ru Ru Si Si Ru Ru Si Si Ru Ru Si Si Ru O Ti O O Ti O O Ti O O Ti O O Ti O O Ti O O Ti O O Ti O O Ti O O Ti O O Ti O O Ti O O Ti O O Ti O O Ti O O Ti O O Ti O O Ti O O Ti O O Ti O O Ti O O Ti O O Ti O O Ti O O Ti O O Ti O O Ti O O Ti O O Ti O O Ti O O Ti O O Ti O O Ti O O Ti O O Ti O O Ti O O Ti O O Ti O O Ti O O Ti O", "substrate_atoms": 120, "positions_from_the_learned_potential_A": [[0.49, 2.01, 7.33], [2.88, 2.8, 7.36], [0.42, 4.34, 8.06], [2.85, 0.48, 8.21], [1.84, 2.91, 9.54], [4.28, 1.94, 9.55], [1.95, 0.43, 10.42], [4.15, 4.15, 10.56], [0.55, 1.79, 11.78], [2.77, 2.77, 11.93], [0.41, 4.29, 12.75], [2.92, 0.56, 12.91], [1.79, 2.92, 14.13], [4.29, 1.94, 14.28], [1.94, 0.41, 15.1], [4.14, 4.14, 15.26], [0.56, 1.79, 16.48], [2.76, 2.76, 16.63], [0.41, 4.29, 17.45], [2.92, 0.56, 17.61], [1.79, 2.92, 18.83], [4.29, 1.94, 18.98], [1.94, 0.41, 19.81], [4.14, 4.14, 19.96], [0.56, 1.79, 21.18], [2.76, 2.76, 21.33], [0.41, 4.29, 22.16], [2.92, 0.56, 22.31], [1.79, 2.92, 23.53], [4.29, 1.94, 23.68], [1.94, 0.42, 24.5], [4.13, 4.12, 24.68], [0.59, 1.82, 25.92], [2.79, 2.76, 26.06], [0.5, 4.28, 26.85], [2.86, 0.51, 26.94], [1.94, 2.84, 28.29], [4.46, 1.85, 28.25], [1.74, 0.49, 29.08], [4.27, 4.17, 29.1], [0.49, 6.71, 7.33], [2.88, 7.5, 7.36], [0.42, 9.04, 8.06], [2.85, 5.18, 8.21], [1.84, 7.62, 9.54], [4.28, 6.64, 9.55], [1.95, 5.13, 10.42], [4.15, 8.85, 10.56], [0.55, 6.49, 11.78], [2.77, 7.47, 11.93], [0.41, 8.99, 12.75], [2.92, 5.27, 12.91], [1.79, 7.62, 14.13], [4.29, 6.64, 14.28], [1.94, 5.11, 15.1], [4.14, 8.84, 15.26], [0.56, 6.49, 16.48], [2.76, 7.46, 16.63], [0.41, 8.99, 17.45], [2.92, 5.27, 17.61], [1.79, 7.62, 18.83], [4.29, 6.64, 18.98], [1.94, 5.11, 19.81], [4.14, 8.84, 19.96], [0.56, 6.49, 21.18], [2.76, 7.46, 21.33], [0.41, 8.99, 22.16], [2.92, 5.27, 22.31], [1.79, 7.62, 23.53], [4.29, 6.64, 23.68], [1.94, 5.1, 24.5], [4.14, 8.86, 24.62], [0.55, 6.46, 25.83], [2.75, 7.45, 25.94], [0.34, 8.98, 26.78], [2.89, 5.3, 27.0], [1.73, 7.6, 28.07], [4.28, 6.6, 28.46], [1.63, 5.38, 29.12], [4.09, 8.86, 29.11], [0.49, 11.41, 7.33], [2.88, 12.2, 7.36], [0.42, 13.74, 8.06], [2.85, 9.88, 8.21], [1.84, 12.32, 9.54], [4.28, 11.34, 9.55], [1.95, 9.84, 10.42], [4.15, 13.55, 10.56], [0.55, 11.19, 11.78], [2.77, 12.17, 11.93], [0.41, 13.69, 12.75], [2.92, 9.97, 12.91], [1.79, 12.32, 14.13], [4.29, 11.34, 14.28], [1.94, 9.82, 15.1], [4.14, 13.54, 15.26], [0.56, 11.19, 16.48], [2.76, 12.17, 16.63], [0.41, 13.69, 17.45], [2.92, 9.97, 17.61], [1.79, 12.32, 18.83], [4.29, 11.34, 18.98], [1.94, 9.82, 19.81], [4.14, 13.54, 19.96], [0.56, 11.19, 21.18], [2.76, 12.17, 21.33], [0.41, 13.69, 22.16], [2.92, 9.97, 22.31], [1.79, 12.32, 23.53], [4.29, 11.34, 23.68], [1.92, 9.84, 24.51], [4.15, 13.55, 24.65], [0.56, 11.24, 25.92], [2.74, 12.22, 26.08], [0.49, 13.63, 26.85], [2.84, 9.98, 26.91], [1.86, 12.14, 28.38], [4.32, 11.3, 28.3], [1.55, 9.78, 29.05], [4.31, 13.69, 29.1], [0.52, 10.53, 48.67], [1.0, 11.94, 47.63], [2.2, 10.53, 46.84], [4.43, 11.94, 46.29], [3.4, 10.53, 45.4], [2.57, 11.94, 44.46], [0.22, 10.53, 44.0], [1.07, 11.94, 43.06], [1.97, 10.53, 42.12], [4.32, 11.94, 41.68], [3.42, 10.52, 40.74], [2.53, 11.93, 39.81], [0.18, 10.52, 39.37], [1.07, 11.94, 38.43], [1.97, 10.53, 37.49], [4.32, 11.94, 37.06], [3.42, 10.52, 36.12], [2.53, 11.94, 35.17], [0.16, 10.52, 34.69], [1.1, 11.9, 33.91], [2.05, 10.55, 32.89], [4.54, 11.93, 32.35], [3.42, 10.55, 31.67], [2.81, 12.02, 30.51], [0.52, 13.35, 48.67], [1.0, 0.65, 47.63], [2.2, 13.35, 46.84], [4.43, 0.66, 46.29], [3.4, 13.35, 45.4], [2.57, 0.66, 44.46], [0.22, 13.35, 44.0], [1.07, 0.65, 43.06], [1.97, 13.35, 42.12], [4.32, 0.65, 41.68], [3.42, 13.34, 40.74], [2.53, 0.65, 39.81], [0.18, 13.34, 39.37], [1.07, 0.65, 38.43], [1.97, 13.35, 37.49], [4.32, 0.65, 37.06], [3.42, 13.34, 36.12], [2.52, 0.65, 35.17], [0.15, 13.34, 34.7], [1.04, 0.68, 33.89], [2.03, 13.36, 32.93], [4.5, 0.66, 32.33], [3.41, 13.31, 31.76], [2.79, 0.58, 30.46], [0.52, 2.07, 48.67], [1.0, 3.47, 47.63], [2.2, 2.07, 46.84], [4.43, 3.48, 46.29], [3.4, 2.07, 45.4], [2.57, 3.48, 44.46], [0.22, 2.07, 44.0], [1.07, 3.47, 43.06], [1.97, 2.07, 42.12], [4.32, 3.48, 41.68], [3.42, 2.06, 40.74], [2.53, 3.47, 39.81], [0.18, 2.06, 39.37], [1.07, 3.47, 38.43], [1.97, 2.07, 37.49], [4.32, 3.48, 37.06], [3.42, 2.06, 36.12], [2.53, 3.47, 35.17], [0.17, 2.07, 34.72], [1.1, 3.55, 33.83], [2.01, 2.04, 32.88], [4.44, 3.44, 32.37], [3.36, 2.07, 31.68], [2.76, 3.28, 30.38], [0.52, 4.89, 48.67], [1.0, 6.29, 47.63], [2.2, 4.89, 46.84], [4.43, 6.3, 46.29], [3.4, 4.89, 45.4], [2.57, 6.3, 44.46], [0.22, 4.89, 44.0], [1.07, 6.29, 43.06], [1.97, 4.89, 42.12], [4.32, 6.3, 41.68], [3.42, 4.88, 40.74], [2.53, 6.29, 39.81], [0.18, 4.88, 39.37], [1.07, 6.29, 38.43], [1.97, 4.89, 37.49], [4.32, 6.3, 37.06], [3.42, 4.88, 36.12], [2.54, 6.3, 35.13], [0.17, 4.93, 34.64], [1.22, 6.3, 33.73], [2.06, 4.84, 32.84], [4.47, 6.36, 32.08], [3.59, 4.87, 31.37], [2.27, 6.1, 30.56], [0.52, 7.71, 48.67], [1.0, 9.12, 47.63], [2.2, 7.71, 46.84], [4.43, 9.12, 46.29], [3.4, 7.71, 45.4], [2.57, 9.12, 44.46], [0.22, 7.71, 44.0], [1.07, 9.12, 43.06], [1.97, 7.71, 42.12], [4.32, 9.12, 41.68], [3.42, 7.7, 40.74], [2.53, 9.11, 39.81], [0.18, 7.7, 39.37], [1.07, 9.12, 38.43], [1.97, 7.71, 37.49], [4.32, 9.12, 37.06], [3.42, 7.7, 36.12], [2.53, 9.11, 35.16], [0.18, 7.67, 34.65], [1.04, 9.05, 33.77], [2.01, 7.75, 32.77], [4.38, 9.07, 32.31], [3.38, 7.68, 31.28], [2.5, 9.38, 30.46]], "relaxed_positions_A": [[0.49, 2.01, 7.33], [2.88, 2.8, 7.36], [0.42, 4.34, 8.06], [2.85, 0.48, 8.21], [1.84, 2.91, 9.54], [4.28, 1.94, 9.55], [1.95, 0.43, 10.42], [4.15, 4.15, 10.56], [0.55, 1.79, 11.78], [2.77, 2.77, 11.93], [0.41, 4.29, 12.75], [2.92, 0.56, 12.91], [1.79, 2.92, 14.13], [4.29, 1.94, 14.28], [1.94, 0.41, 15.1], [4.14, 4.14, 15.26], [0.56, 1.79, 16.48], [2.76, 2.76, 16.63], [0.41, 4.29, 17.45], [2.92, 0.56, 17.61], [1.79, 2.92, 18.83], [4.29, 1.94, 18.98], [1.94, 0.41, 19.81], [4.14, 4.14, 19.96], [0.56, 1.79, 21.18], [2.76, 2.76, 21.33], [0.41, 4.29, 22.16], [2.92, 0.56, 22.31], [1.79, 2.92, 23.53], [4.29, 1.94, 23.68], [1.94, 0.41, 24.51], [4.12, 4.13, 24.67], [0.57, 1.78, 25.88], [2.79, 2.75, 26.04], [0.46, 4.3, 26.84], [2.88, 0.54, 27.0], [1.85, 2.9, 28.19], [4.44, 1.77, 28.37], [1.67, 0.37, 29.19], [4.26, 4.03, 29.11], [0.49, 6.71, 7.33], [2.88, 7.5, 7.36], [0.42, 9.04, 8.06], [2.85, 5.18, 8.21], [1.84, 7.62, 9.54], [4.28, 6.64, 9.55], [1.95, 5.13, 10.42], [4.15, 8.85, 10.56], [0.55, 6.49, 11.78], [2.77, 7.47, 11.93], [0.41, 8.99, 12.75], [2.92, 5.27, 12.91], [1.79, 7.62, 14.13], [4.29, 6.64, 14.28], [1.94, 5.11, 15.1], [4.14, 8.84, 15.26], [0.56, 6.49, 16.48], [2.76, 7.46, 16.63], [0.41, 8.99, 17.45], [2.92, 5.27, 17.61], [1.79, 7.62, 18.83], [4.29, 6.64, 18.98], [1.94, 5.11, 19.81], [4.14, 8.84, 19.96], [0.56, 6.49, 21.18], [2.76, 7.46, 21.33], [0.41, 8.99, 22.16], [2.92, 5.27, 22.31], [1.79, 7.62, 23.53], [4.29, 6.64, 23.68], [1.93, 5.11, 24.52], [4.13, 8.83, 24.63], [0.54, 6.48, 25.85], [2.74, 7.47, 26.0], [0.37, 8.96, 26.81], [2.88, 5.3, 27.04], [1.72, 7.59, 28.13], [4.31, 6.59, 28.47], [1.64, 5.31, 29.24], [4.08, 8.85, 29.2], [0.49, 11.41, 7.33], [2.88, 12.2, 7.36], [0.42, 13.74, 8.06], [2.85, 9.88, 8.21], [1.84, 12.32, 9.54], [4.28, 11.34, 9.55], [1.95, 9.84, 10.42], [4.15, 13.55, 10.56], [0.55, 11.19, 11.78], [2.77, 12.17, 11.93], [0.41, 13.69, 12.75], [2.92, 9.97, 12.91], [1.79, 12.32, 14.13], [4.29, 11.34, 14.28], [1.94, 9.82, 15.1], [4.14, 13.54, 15.26], [0.56, 11.19, 16.48], [2.76, 12.17, 16.63], [0.41, 13.69, 17.45], [2.92, 9.97, 17.61], [1.79, 12.32, 18.83], [4.29, 11.34, 18.98], [1.94, 9.82, 19.81], [4.14, 13.54, 19.96], [0.56, 11.19, 21.18], [2.76, 12.17, 21.33], [0.41, 13.69, 22.16], [2.92, 9.97, 22.31], [1.79, 12.32, 23.53], [4.29, 11.34, 23.68], [1.93, 9.81, 24.5], [4.13, 13.54, 24.65], [0.52, 11.18, 25.84], [2.73, 12.17, 26.01], [0.42, 13.66, 26.85], [2.84, 9.95, 26.92], [1.77, 12.21, 28.18], [4.3, 11.26, 28.28], [1.57, 9.8, 29.13], [4.15, 13.51, 29.2], [0.65, 10.55, 48.81], [1.12, 11.95, 47.77], [2.32, 10.55, 46.98], [4.56, 11.96, 46.43], [3.52, 10.55, 45.54], [2.69, 11.96, 44.6], [0.34, 10.55, 44.14], [1.19, 11.96, 43.2], [2.09, 10.55, 42.26], [4.44, 11.96, 41.82], [3.54, 10.54, 40.88], [2.65, 11.95, 39.95], [0.3, 10.54, 39.51], [1.19, 11.96, 38.57], [2.09, 10.55, 37.63], [4.44, 11.96, 37.2], [3.54, 10.54, 36.26], [2.66, 11.96, 35.32], [0.29, 10.51, 34.88], [1.22, 11.91, 34.06], [2.14, 10.58, 32.96], [4.54, 11.94, 32.7], [3.59, 10.55, 31.77], [3.38, 12.06, 30.58], [0.65, 13.37, 48.81], [1.12, 0.67, 47.77], [2.32, 13.37, 46.98], [4.56, 0.67, 46.43], [3.52, 13.37, 45.54], [2.69, 0.68, 44.6], [0.34, 13.37, 44.14], [1.19, 0.67, 43.2], [2.09, 13.37, 42.26], [4.44, 0.67, 41.82], [3.54, 13.36, 40.88], [2.65, 0.67, 39.95], [0.3, 13.36, 39.51], [1.19, 0.67, 38.57], [2.09, 13.37, 37.63], [4.44, 0.67, 37.2], [3.54, 13.36, 36.26], [2.63, 0.67, 35.3], [0.28, 13.39, 34.87], [1.21, 0.67, 33.97], [2.13, 13.35, 33.01], [4.65, 0.72, 32.4], [3.6, 13.35, 31.91], [2.7, 0.59, 30.57], [0.65, 2.08, 48.81], [1.12, 3.49, 47.77], [2.32, 2.09, 46.98], [4.56, 3.5, 46.43], [3.52, 2.09, 45.54], [2.69, 3.5, 44.6], [0.34, 2.09, 44.14], [1.19, 3.49, 43.2], [2.09, 2.09, 42.26], [4.44, 3.49, 41.82], [3.54, 2.08, 40.88], [2.65, 3.49, 39.95], [0.3, 2.08, 39.51], [1.19, 3.49, 38.57], [2.09, 2.09, 37.63], [4.44, 3.49, 37.2], [3.54, 2.08, 36.26], [2.61, 3.49, 35.33], [0.26, 2.06, 34.86], [1.17, 3.52, 34.02], [2.16, 2.1, 33.01], [4.57, 3.44, 32.52], [3.46, 2.1, 31.73], [2.91, 3.48, 30.64], [0.65, 4.91, 48.81], [1.12, 6.31, 47.77], [2.32, 4.91, 46.98], [4.56, 6.32, 46.43], [3.52, 4.91, 45.54], [2.69, 6.32, 44.6], [0.34, 4.91, 44.14], [1.19, 6.31, 43.2], [2.09, 4.91, 42.26], [4.44, 6.31, 41.82], [3.54, 4.9, 40.88], [2.65, 6.31, 39.95], [0.3, 4.9, 39.51], [1.19, 6.31, 38.57], [2.09, 4.91, 37.63], [4.44, 6.31, 37.2], [3.54, 4.9, 36.26], [2.61, 6.32, 35.3], [0.21, 4.94, 34.79], [1.26, 6.37, 33.92], [2.15, 4.87, 33.04], [4.57, 6.38, 32.22], [3.54, 4.89, 31.8], [2.44, 6.03, 30.63], [0.65, 7.73, 48.81], [1.12, 9.13, 47.77], [2.32, 7.73, 46.98], [4.56, 9.14, 46.43], [3.52, 7.73, 45.54], [2.69, 9.14, 44.6], [0.34, 7.73, 44.14], [1.19, 9.13, 43.2], [2.09, 7.73, 42.26], [4.44, 9.14, 41.82], [3.54, 7.72, 40.88], [2.65, 9.13, 39.95], [0.3, 7.72, 39.51], [1.19, 9.13, 38.57], [2.09, 7.73, 37.63], [4.44, 9.14, 37.2], [3.54, 7.72, 36.26], [2.64, 9.13, 35.29], [0.26, 7.71, 34.8], [1.21, 9.09, 33.87], [2.13, 7.73, 32.89], [4.5, 9.08, 32.42], [3.48, 7.68, 31.37], [2.51, 9.48, 30.55]], "largest_force_eV_per_A": 0.059}, "notes_on_the_results": {"warnings": ["Alone, the slab of RuSi has states deep in its gap, as a face that isn't fully reconstructed does. Its bare levels, the dipole and the work may therefore be far from a real surface's, and so may the line-up where the crystals hardly bond.", "The slab of TiO₂ carries a field, by which its levels are put 0.24 eV lower at the interface than in its middle. The values are less sure for that.", "In the slab of TiO₂, the elements' potentials have shifted from the bulk's by amounts that differ by 0.32 eV, and their mean places its edges."]}, "run_times": ["structure search with the learned potential PET-MAD and D3 (240 atoms): 519 s on 16 vCPUs (AMD EPYC).", "r²SCAN+rVV10 potentials and edges of a bulk crystal in our DFT code, 2 runs (6 to 8 atoms): 4 to 6 s each on 16 vCPUs (AMD EPYC).", "HSE06 band edges of a bulk crystal in our DFT code, 2 runs (6 to 8 atoms): 6 to 9 s each on 16 vCPUs (AMD EPYC).", "r²SCAN+rVV10 relaxation of a slab in our DFT code, 3 runs (120 to 240 atoms): 253 to 1,552 s each on 16 vCPUs (Intel Xeon).", "r²SCAN+rVV10 single point of a slab in our DFT code (240 atoms): 391 s on 60 vCPUs (AMD EPYC).", "r²SCAN+rVV10 single point of a slab in our DFT code, 2 runs (120 atoms): 86 to 104 s each on 16 vCPUs (AMD EPYC, Intel Xeon)."]}